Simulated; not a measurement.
{"film": "amorphous In₂O₃ (in cells of 150 atoms)", "defect": "one H in an oxygen vacancy", "series": "Single H atoms in oxygen vacancies in amorphous In₂O₃ (in cells of 150 atoms), from site to site", "method": "Plane-wave PAW DFT in our DFT code, at the one k-point (¼, ¼, ¼) and at the film's own fixed lattice. r²SCAN found the structures, with the middle of a smooth cutoff at 330 eV in the searches and then at 540 eV. HSE06, DD-PBE0 and HISS are single points at those structures, at 510 eV. DD-PBE0 has 1/ε∞ = 0.238 of exact exchange, by the film's calculated ε∞, and HISS is a double range-separated hybrid. An even number of electrons was relaxed without spin, and then tested for a lower magnetic state in r²SCAN, but in the hybrids only at saddles with a narrow gap. \"HSE06, relaxed\" is no single point, but has each structure converged again in HSE06. At each charge DFT relaxed starting structures about the site, and for a full shell that stayed there a learned potential proposed more. The lowest form at the site was taken, which needn't be the lowest in the cell. Where hops were searched, it then settled, step by step, into any lower minimum that it reaches with its electrons kept, either over less than 0.2 eV or, if that minimum is no hop away, by a way no higher than its lowest hop. Values are for the settled form unless they say otherwise. Only forms with the H on metal were searched, and a hydroxyl beside trapped electrons may lie lower, as one did by 1.1 eV in r²SCAN in a cell of amorphous SnO₂. Further electrons count as the defect's if a metal within 4.2 Å of the H has a good share of them, so their trap may be a new bond beside it. Some starts at −1 moved metals, an O or the H by 1 to 3 Å to make room for one, and how fast such a form arises is unknown. The learned potential followed up only the first round of those starts, and only where that gave a new or lower form. A hop moves an O or H by over 1.5 Å to another site, or changes what an H is bonded to. It keeps any trapped electrons at every minimum and saddle on its way, and in r²SCAN has a barrier back of at least 0.15 eV. Its barrier is r²SCAN's highest saddle over the start, with no zero-point energy or correction for images. Where it has several, those within 0.1 eV of that one were tested too, and some lower ones, as where its prefactor is large. Its rate adds the waiting time over any of them that lengthens the wait by a quarter or more in some method. An untested one may still be the slowest. A rate is along that one way, and counts no time in any minimum but the start. A hop's end may fall further. A single hop may be undone, so these aren't the activation energies of diffusion. Climbing-image nudged elastic bands (NEBs) ran towards the likeliest neighbouring minima. A saddle was sought at each hump, and any that converged was relaxed down both sides, until saddles, or NEBs with no hump, joined the two ends, or a few rounds had run. The lowest hops found are given, with each sort of end in turn. Rates are from harmonic transition-state theory with quantum modes and no thermal expansion, times Skodje and Truhlar's tunnelling factor for a parabolic barrier. A prefactor is one saddle's rate divided by exp(−barrier/kT), so it includes the zero-point energy, which the barrier leaves out. Every method's rate has r²SCAN's prefactor, in which any other mode within 15 cm⁻¹ of zero counts as 15. The modes are the whole cell's, at the lower cutoff. Structures and charges are r²SCAN's. A metal counts as bonded to O and to H within 2.65 and 2.45 Å for In. A bond to O is broken or made if it passes that by 0.15 Å on both sides. Coordinates are in Å from the O, the vacant site, the H or the middle of two H.", "film's_making": "The film is modelled by 6 cubic and periodic cells of 150 atoms, with no surface and no hydrogen of their own. They're fully oxidised (In at +3), so no cation dopes them, and they have no carriers. A learned potential cooled each from a melt, at 30 K/ps from 1,900 to 700 K, at no pressure. 6 more of this film's cells were dropped for beginning to crystallise. r²SCAN relaxed the cells to zero pressure, though a cube keeps a shear stress, mostly of 1 to 2 GPa, and aged them: it put a vacancy (neutral, and +2) or a proton at each O, or a hydride beside each metal atom, relaxed, undid that and relaxed again, and kept forms that were over 0.04 eV lower with no O–O or metal–metal bond. A wider search can still find lower ones. A sputtered or ALD film isn't made so, and its structure may differ.", "known_errors": "A random sample of defects was repeated, across some tens of amorphous oxides of In or Sn with various other cations. At the same structures, 55 r²SCAN barriers differed in VASP by 0.04 eV (root mean square; 5% of their mean). Against the RPA at the same structures, 227 barriers differed by 14% of their mean in r²SCAN, 8% in HSE06, 7% in DD-PBE0 and 18% in HISS (root mean squares). On average r²SCAN's were 7% lower, and HISS's 7% higher. The following tests are of the same methods in amorphous In–Ga–Zn oxides, and not in this film. At 34 sites r²SCAN's search was repeated with twice the effort and another seed. Of their 50 lowest barriers, 37 stayed within 0.05 eV. The rest moved by a median of 24%, and three several-fold, mostly as the defect began in another form. At the full cutoff and with opposite finite differences, 12 hops' r²SCAN prefactors moved by 0.08 of a decade (root mean square; 20%), but the harmonic approximation itself wasn't tested. Converged again in cells eight times as large, in r²SCAN at the lower cutoff, 61 barriers moved by 0.10 eV (root mean square; 12% of their mean), and most where the defect rearranges the film widely. Nine more had saddles whose filled level lay over r²SCAN's conduction edge or within 0.3 eV of it, and at least four of those ionised. Even with their electrons kept at the defect, the nine fell by 25% on average (17% in HSE06 at those structures), and two by over 75%.", "lab_check": "Nothing that this method gives for defects in this film has been checked against measurements. Against six measured amorphous oxides with Sn or Mg, HSE06's gaps were on average 31% too narrow, and HISS's and DD-PBE0's 12 and 15% off (root mean squares). What follows is of the same method in oxides of In, Ga and Zn alone. We found no measured barrier or rate that is known to be this defect's, so these values are unchecked. Models of films' anneals and transistors' drift that were built on like calculations have missed their tests against measurements.", "cell": {"atoms": "In60 O90", "side_Å": 12.49, "film's_density_g/cm³": 7.01}, "site": "cell 1, site 113 (In4), an O that was chosen at random, apart from its cell's others", "charges": [{"charge": "+1", "start": {"vacant_O_site_in_the_perfect_film,_which_isn't_the_chosen_one": {"its_metals_(and_how_many_O_each_has)": "In at 2.05 Å (5 O), In at 2.08 Å (6 O), In at 2.27 Å (6 O)", "Bader_charge_e": -1.29, "electron's_potential_energy_over_the_mean_at_O_eV": 0.8}, "hydrogen_is": "H on metal", "hydrogen": [{"nearest_O_Å": 2.62, "its_metals": "In at 1.88 Å (5 O), In at 2.15 Å (5 O)", "Bader_charge_e": -0.44}]}, "search": "85 relaxations at neighbouring places, 31 NEBs and 34 saddles", "ionising": "It can give electrons to the conduction band, as it becomes a hydroxyl. In r²SCAN the lowest such way found has its top 0.87 eV over the start. That is only an upper bound, and has no rate, since the band lies well over its true edge at this k-point. That way is lower than any hop that was found at this charge, so in r²SCAN it would probably ionise first.", "hops": [{"hop": "from H on metal to a hydroxyl", "saddles_on_the_way": 2, "H_moves_Å": [3.49], "film's_change": {"furthest_move": "O by 1.68 Å", "move_over_0.5_Å": "2 O", "bonds_broken": "4 In–O", "bonds_made": "3 In–O"}, "saddle": {"its_unstable_mode_moves_most": "H", "hydrogen": [{"nearest_O_Å": 1.486, "its_metals": "In at 1.97 Å (4 O), In at 2.14 Å (5 O), In at 2.35 Å (5 O)", "Bader_charge_e": -0.17}], "atoms_within_3.5_Å_of_the_moving_H_xyz": "H 0.00 0.00 0.00; O 0.27 -1.11 0.95; In -1.06 0.36 -1.62; In -0.08 1.54 1.47; In 2.10 -1.06 0.05; O -2.18 -1.29 -0.86; O 1.75 0.63 2.05; O -2.08 1.25 1.42; In -1.24 -2.47 0.70; O 1.73 -2.35 -1.53; O -0.27 2.15 -2.58", "imaginary_wavenumber_cm⁻¹": 1201}, "end": {"hydrogen_is": "a hydroxyl", "hydrogen": [{"nearest_O_Å": 0.968, "next_O_Å": 2.28, "between_those_O_Å": 2.58, "nearest_O's_metals": "In at 2.09 Å (5 O), In at 2.14 Å (5 O)", "Bader_charge_e": 0.56}], "trapped_electrons": {"of_the_highest_filled_level": "In with 4 O has 15% (and gains 0.46 e), In with 4 O has 15% (and gains 0.48 e)", "closest_of_those_metals": "In–In at 3.15 Å, against 3.44 in the perfect film"}}, "end_over_the_start_eV": {"r²SCAN": 0.02, "HSE06": -0.02, "DD-PBE0": -0.01, "HISS": 0.17, "HSE06, relaxed": -0.03}, "barrier_eV": {"r²SCAN": 1.39, "HSE06": 1.39, "DD-PBE0": 1.41, "HISS": 1.53, "HSE06, relaxed": 1.38}, "barrier's_range_across_methods": {"eV": 0.15, "percent_of_their_mean": 10}, "zero-point_change_eV": -0.04, "rates": {"100 °C": {"prefactor_THz": 390.0, "log10_of_the_rate_per_second": {"r²SCAN": -4.2, "HSE06": -4.2, "DD-PBE0": -4.4, "HISS": -6.1, "HSE06, relaxed": -4.1}, "range_in_decades": 2.0, "H's_rate_over_D's": 3.0}, "250 °C": {"prefactor_THz": 190.0, "log10_of_the_rate_per_second": {"r²SCAN": 0.9, "HSE06": 0.8, "DD-PBE0": 0.7, "HISS": -0.5, "HSE06, relaxed": 1.0}, "range_in_decades": 1.4, "H's_rate_over_D's": 1.9}, "400 °C": {"prefactor_THz": 140.0, "log10_of_the_rate_per_second": {"r²SCAN": 3.7, "HSE06": 3.7, "DD-PBE0": 3.6, "HISS": 2.7, "HSE06, relaxed": 3.8}, "range_in_decades": 1.1, "H's_rate_over_D's": 1.7}}, "notes": ["At the end, in r²SCAN, the highest filled level lies over the conduction edge or within 0.3 eV of it, so in a larger cell the band may take its electrons."]}, {"hop": "from H on metal to a hydroxyl", "saddles_on_the_way": 4, "H_moves_Å": [2.46], "film's_change": {"furthest_move": "O by 2.21 Å", "move_over_0.5_Å": "2 O", "bonds_broken": "2 In–O", "bonds_made": "2 In–O"}, "saddle": {"its_unstable_mode_moves_most": "H", "hydrogen": [{"nearest_O_Å": 1.483, "its_metals": "In at 2.03 Å (4 O), In at 2.35 Å (5 O)", "Bader_charge_e": -0.08}], "atoms_within_3.5_Å_of_the_moving_H_xyz": "H 0.00 0.00 0.00; O 0.83 0.05 -1.23; In -2.01 0.20 0.17; In 0.91 -1.13 1.86; In 0.92 2.21 -0.85; O -1.26 2.06 -0.83; O 0.47 -2.52 0.33; In 0.16 -2.16 -1.65; O -1.90 -1.34 -1.49; O 2.45 0.40 1.46; In 3.12 -0.29 -1.43", "imaginary_wavenumber_cm⁻¹": 1349}, "end": {"hydrogen_is": "a hydroxyl", "hydrogen": [{"nearest_O_Å": 0.998, "next_O_Å": 1.78, "between_those_O_Å": 2.73, "nearest_O's_metals": "In at 2.22 Å (5 O), In at 2.30 Å (6 O), In at 2.41 Å (6 O)", "Bader_charge_e": 0.59}], "trapped_electrons": {"of_the_highest_filled_level": "In with 4 O has 18% (and gains 0.58 e), In with 4 O has 13% (and gains 0.39 e)", "closest_of_those_metals": "In–In at 3.06 Å, against 3.44 in the perfect film"}}, "end_over_the_start_eV": {"r²SCAN": 0.75, "HSE06": 0.71, "DD-PBE0": 0.72, "HISS": 0.91, "HSE06, relaxed": 0.69}, "barrier_eV": {"r²SCAN": 1.86, "HSE06": 1.94, "DD-PBE0": 1.94, "HISS": 2.17, "HSE06, relaxed": 1.9}, "barrier's_range_across_methods": {"eV": 0.3, "percent_of_their_mean": 15}, "zero-point_change_eV": -0.08, "rates": {"100 °C": {"prefactor_THz": 6500.0, "log10_of_the_rate_per_second": {"r²SCAN": -9.4, "HSE06": -10.3, "DD-PBE0": -10.4, "HISS": -13.4, "HSE06, relaxed": -9.9}, "range_in_decades": 4.1, "H's_rate_over_D's": 4.2}, "250 °C": {"prefactor_THz": 2000.0, "log10_of_the_rate_per_second": {"r²SCAN": -2.6, "HSE06": -3.3, "DD-PBE0": -3.4, "HISS": -5.6, "HSE06, relaxed": -3.0}, "range_in_decades": 2.9, "H's_rate_over_D's": 2.1}, "400 °C": {"prefactor_THz": 1400.0, "log10_of_the_rate_per_second": {"r²SCAN": 1.2, "HSE06": 0.6, "DD-PBE0": 0.6, "HISS": -1.1, "HSE06, relaxed": 0.9}, "range_in_decades": 2.3, "H's_rate_over_D's": 1.8}}, "notes": ["At the end, in r²SCAN, the highest filled level lies over the conduction edge or within 0.3 eV of it, so in a larger cell the band may take its electrons.", "Its prefactor is unusually large, as the modes are much softer at the saddle. The harmonic rate may be too high, or another of its saddles may limit it."]}, {"hop": "from H on metal to a hydroxyl", "saddles_on_the_way": 3, "H_moves_Å": [3.99], "film's_change": {"furthest_move": "O by 1.96 Å", "move_over_0.5_Å": "3 O", "bonds_broken": "4 In–O", "bonds_made": "4 In–O"}, "saddle": {"its_unstable_mode_moves_most": "H", "hydrogen": [{"nearest_O_Å": 1.487, "its_metals": "In at 1.95 Å (4 O), In at 1.99 Å (5 O)", "Bader_charge_e": -0.11}], "atoms_within_3.5_Å_of_the_moving_H_xyz": "H 0.00 0.00 0.00; O -0.92 0.59 1.01; In 0.01 -0.24 -1.93; In 1.06 1.24 1.15; O -1.10 -1.89 -1.09; O -1.65 1.25 -1.66; In -0.06 -2.98 0.47; In -2.75 1.22 0.20; O -1.33 -2.09 1.84; O 0.63 3.06 -0.07; O 1.70 -2.27 1.32; O 2.75 0.09 1.61; O 0.80 1.57 -2.86; O 0.46 0.02 3.40; In 3.06 -1.57 -0.07; In -1.63 0.08 3.04", "imaginary_wavenumber_cm⁻¹": 1342}, "end": {"hydrogen_is": "a hydroxyl", "hydrogen": [{"nearest_O_Å": 0.994, "next_O_Å": 1.75, "between_those_O_Å": 2.66, "nearest_O's_metals": "In at 2.18 Å (4 O), In at 2.21 Å (5 O), In at 2.27 Å (5 O)", "Bader_charge_e": 0.62}], "trapped_electrons": {"of_the_highest_filled_level": "In with 4 O has 17% (and gains 0.50 e), In with 4 O has 16% (and gains 0.47 e)", "closest_of_those_metals": "In–In at 3.10 Å, against 3.44 in the perfect film"}}, "end_over_the_start_eV": {"r²SCAN": -0.17, "HSE06": -0.19, "DD-PBE0": -0.19, "HISS": 0.0, "HSE06, relaxed": -0.21}, "barrier_eV": {"r²SCAN": 1.87, "HSE06": 1.98, "DD-PBE0": 1.98, "HISS": 2.23, "HSE06, relaxed": 1.98}, "barrier's_range_across_methods": {"eV": 0.36, "percent_of_their_mean": 18}, "zero-point_change_eV": -0.07, "rates": {"100 °C": {"prefactor_THz": 4200.0, "log10_of_the_rate_per_second": {"r²SCAN": -9.7, "HSE06": -11.1, "DD-PBE0": -11.2, "HISS": -14.5, "HSE06, relaxed": -11.2}, "range_in_decades": 4.8, "H's_rate_over_D's": 3.8}, "250 °C": {"prefactor_THz": 1400.0, "log10_of_the_rate_per_second": {"r²SCAN": -2.9, "HSE06": -3.9, "DD-PBE0": -4.0, "HISS": -6.3, "HSE06, relaxed": -4.0}, "range_in_decades": 3.4, "H's_rate_over_D's": 2.0}, "400 °C": {"prefactor_THz": 1000.0, "log10_of_the_rate_per_second": {"r²SCAN": 1.0, "HSE06": 0.2, "DD-PBE0": 0.1, "HISS": -1.7, "HSE06, relaxed": 0.2}, "range_in_decades": 2.7, "H's_rate_over_D's": 1.7}}, "notes": ["Its prefactor is unusually large, as the modes are much softer at the saddle. The harmonic rate may be too high, or another of its saddles may limit it."]}]}], "note_on_the_runs": "A run of rough relaxations has up to four, with the time of all and the steps of the longest.", "run_times": ["rough r²SCAN relaxations of a search, in our DFT code, 24 runs (150 atoms): 340 to 1,755 s each on 4 vCPUs (AMD EPYC, Intel Xeon).", "rough r²SCAN bands, with their saddles and descents, in our DFT code, 31 runs (150 atoms): 231 to 3,377 s each on 4 vCPUs (AMD EPYC, Intel Xeon).", "r²SCAN saddle search and single point, in our DFT code, 4 runs (150 atoms): 388 to 732 s each on 8 vCPUs (Intel Xeon).", "single points in HSE06, DD-PBE0, HISS, with the search for lower states, in our DFT code, 6 runs (150 atoms): 41 to 95 s each on one H100.", "HSE06 saddle search and single point, in our DFT code, 3 runs (150 atoms): 28 to 34 s each on one H100.", "r²SCAN relaxation and single point, in our DFT code, 3 runs (150 atoms): 155 to 323 s each on 8 vCPUs (AMD EPYC, Intel Xeon).", "HSE06 relaxation and single point, in our DFT code, 3 runs (150 atoms): 24 to 29 s each on one H100.", "the whole cell's rough r²SCAN force constants, by finite differences, in our DFT code, 4 runs (150 atoms): 142 to 171 s each on one H100."]}